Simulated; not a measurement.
{"material": "Cmcm InVO₄(011) on R-3m SmSI(0001)", "family": "junctions of semiconductors and insulators", "design": {"substrate": "SmSI", "film": "InVO4", "fit": 1}, "method": "One abrupt interface between two stoichiometric slabs in vacuum, at 0 K, with the film strained to the substrate. Indices are on the axes of each space group's standard setting. Each crystal was relaxed beforehand in r²SCAN+rVV10 in VASP. The learned potential PET-MAD ranked its faces and endings, and with D3 chose the arrangement, and but for magnetic metals and some other magnets set the film's thinning and inner displacements and each slab's far face, which DFT holds as they are. r²SCAN+rVV10 in our DFT code (PAW, 480 eV, dipole correction) relaxed up to 6 Å on each side of the interface, and the same atoms of each slab alone, for up to three pairs of endings. The values are those of the pair with the highest work of separation less the cost of its two cuts, which is the potential's less what the bare slabs gain in DFT. Band edges are those of the unstrained bulk crystals in HSE06, plus any spin–orbit shift from r²SCAN in VASP, lined up by the atoms' potentials in each slab's middle, and followed to the interface along any field there.", "check_against_measurements": {"summary": "The valence offsets were compared with published measurements on 103 pairs, whatever face was measured, and the conduction offsets on 40, many of them derived from measured gaps. They were 0.91 and 0.93 eV off (root mean square). Half of the valence offsets were within 0.38 eV, but 19 missed by over 1 eV, and the worst by 3.9 eV. Sorted afterwards, those with a face that is said to be made neutral by a partly filled plane, or with a warning of a field, did no better than predicting no change, and those with a gap of over 6 eV were about 1.2 eV off. The work and the dipole are unchecked. About a fifth of the library was added after this comparison: most of its magnets, ordered alloys and semimetals, every crystal of over 24 atoms, and those with Pr, Nd or a noble gas.", "properties": {"valence offset": {"bar": "missed, with a mean error in a change of 0.92 eV, against a bar of 0.35 and 1.76 for predicting no change", "least_change_taken_as_resolved": "0.95 eV"}, "conduction offset": {"bar": "missed, with a mean error in a change of 0.70 eV, against a bar of 0.35 and 1.42 for predicting no change", "least_change_taken_as_resolved": "0.95 eV"}}}, "known_limit": "Where our DFT code holds a lanthanide's 4f shell in the core, it uses pslibrary's PAW files with an added f projector. That projector was set by agreement with VASP, so a repeat in VASP isn't wholly independent.", "warnings": ["The 4f electrons of Sm are held in the core, as for a trivalent atom, by pslibrary's PAW files with an added f projector that was set by agreement with VASP.", "Nothing tests how far the two crystals would react in time, or whether this interface could be grown. Other faces, endings or oxygen contents can give very different values."], "caution": "Some of these results are doubtful; see the notes after them.", "substrate": {"formula": "SmSI", "space_group": "R-3m", "lattice_lengths_A": [4.557, 4.557, 32.732], "face": "(0001)", "cells_in_the_ending": 1, "outer_planes_before_relaxing": "I, Sm at 2.0 Å, S at 2.8 Å", "on_the_relaxed_bare_face": "each element's outermost atom lies at a depth of 0.0 Å for I, 2.0 Å for Sm and 2.8 Å for S", "hse06_gap_eV": 3.18, "r2scan_rvv10_gap_without_spin_orbit_coupling_eV": 2.68, "spin_orbit_coupling_included": true, "bare_ionisation_energy_eV": 6.58, "bare_electron_affinity_eV": 3.41}, "film": {"formula": "InVO4", "space_group": "Cmcm", "lattice_lengths_A": [5.751, 8.446, 6.621], "face": "(011)", "cells_in_the_ending": 1, "outer_planes_before_relaxing": "O₄, V at 0.6 Å, In₂ at 1.2 Å, V at 1.8 Å (the cut goes through a plane of O₆, and leaves it partly filled, with O₄)", "on_the_relaxed_bare_face": "each element's outermost atom lies at a depth of 0.0 Å for O, 0.6 Å for V and 1.2 Å for In", "note": "The lattice lengths are the unstrained crystal's, and the bare levels the strained film's.", "hse06_gap_eV": 4.65, "r2scan_rvv10_gap_without_spin_orbit_coupling_eV": 3.53, "spin_orbit_coupling_included": true, "bare_ionisation_energy_eV": 8.96, "bare_electron_affinity_eV": 4.31}, "fit": "2 cells of InVO₄(011) on 7 of SmSI(0001), with [1-11] along [41-50], in 125.9 Å² and 252 atoms; the film is strained by +4.8% and −2.7% in the plane and −1.4% along its normal", "values": {"valence_offset_eV": -2.07, "conduction_offset_eV": -0.6, "work_of_separation_J_per_m2": 0.19, "shortest_distance_across_A": 3.17, "interface_dipole_eV": 0.3, "alignment": "staggered (type II), with the lower conduction edge in InVO₄ and the higher valence edge in SmSI"}, "standard_errors": {}, "definitions": {"valence_offset_eV": "The film's valence edge less the substrate's.", "conduction_offset_eV": "The film's conduction edge less the substrate's.", "work_of_separation_J_per_m2": "The energy to part the interface into two relaxed slabs, with the film still strained.", "shortest_distance_across_A": "The shortest distance between an atom of the substrate and one of the film.", "interface_dipole_eV": "How far joining raises the film's levels against the substrate's, from where a common vacuum level puts them."}, "search": ["the learned potential PET-MAD, with D3's dispersion, relaxed 32 placings, and has a work of separation of 0.19 J/m² for this one", "SmSI ends, before relaxing and in one cell of its face, in I, Sm at 2.0 Å, S at 2.8 Å", "InVO₄ ends, before relaxing and in one cell of its face, in O₄, V at 0.6 Å, In₂ at 1.2 Å, V at 1.8 Å (the cut goes through a plane of O₆, and leaves it partly filled, with O₄)", "the potential has no spin, and was given Y in place of Sm"], "other_endings": [], "bonding": "shortest distance across 3.17 Å (O–I, the film's atom first); contacts within 1.17 times their covalent radii and 0.7 Å of both atoms' shortest: none", "structure": {"cell_A": [[-2.278, 11.839, 0.0], [-9.113, -7.892, 0.0], [0.0, 0.0, 51.84]], "symbols": "I Sm S S Sm I I Sm S S Sm I I Sm S S Sm I I Sm S S Sm I I Sm S S Sm I I Sm S S Sm I I Sm S S Sm I I Sm S S Sm I I Sm S S Sm I I Sm S S Sm I I Sm S S Sm I I Sm S S Sm I I Sm S S Sm I I Sm S S Sm I O O O O V In In V O O O O O O O O V In In V O O O O O O O O V In In V O O O O O O O O V In In V O O O O O O O O V In In V O O O O O O O O V In In V O O O O O O O O V In In V O O O O O O O O V In In V O O O O O O O O V In In V O O O O O O O O V In In V O O O O O O O O V In In V O O O O O O O O V In In V O O O O O O O O V In In V O O O O O O O O V In In V O O O O", "substrate_atoms": 84, "positions_from_the_learned_potential_A": [[-4.56, 0.0, 6.6], [-6.84, -1.32, 8.55], [-4.56, -2.63, 9.26], [-6.84, -1.32, 11.27], [-4.56, -2.63, 12.04], [-6.84, -3.95, 14.04], [-6.84, -1.32, 17.35], [-4.56, -2.63, 19.36], [-6.84, -3.95, 20.12], [-4.54, -2.64, 22.13], [-4.56, -0.01, 22.83], [-6.79, -1.3, 24.73], [-6.84, 3.95, 6.6], [-9.11, 2.63, 8.55], [-6.83, 1.32, 9.26], [-9.11, 2.63, 11.27], [-6.84, 1.32, 12.04], [-9.11, 0.0, 14.04], [-9.11, 2.63, 17.35], [-6.84, 1.32, 19.36], [-9.11, 0.0, 20.12], [-6.85, 1.31, 22.11], [-6.84, 3.93, 22.85], [-9.09, 2.62, 24.81], [-2.28, 3.95, 6.6], [-4.56, 2.63, 8.55], [-2.28, 1.32, 9.26], [-4.56, 2.63, 11.27], [-2.28, 1.32, 12.04], [-4.56, 0.0, 14.04], [-4.56, 2.63, 17.35], [-2.28, 1.32, 19.36], [-4.56, 0.0, 20.12], [-2.26, 1.29, 22.13], [-2.3, 3.94, 22.84], [-4.54, 2.61, 24.64], [-4.56, 7.89, 6.6], [-6.84, 6.58, 8.55], [-4.56, 5.26, 9.26], [-6.84, 6.58, 11.27], [-4.56, 5.26, 12.04], [-6.84, 3.95, 14.04], [-6.84, 6.58, 17.35], [-4.56, 5.26, 19.36], [-6.84, 3.95, 20.12], [-4.59, 5.27, 22.12], [-4.54, 7.9, 22.85], [-6.88, 6.61, 24.84], [-6.84, -3.95, 6.6], [-9.11, -5.26, 8.55], [-9.11, 5.26, 9.26], [-9.11, -5.26, 11.27], [-9.11, 5.26, 12.04], [-11.39, 3.95, 14.04], [-9.11, -5.26, 17.35], [-9.11, 5.26, 19.36], [-11.39, 3.95, 20.12], [-9.11, 5.28, 22.14], [-6.83, -3.93, 22.86], [-9.15, -5.24, 24.83], [-9.11, 0.0, 6.6], [-2.28, 6.58, 8.55], [-9.11, -2.63, 9.26], [-2.28, 6.58, 11.27], [-9.11, -2.63, 12.04], [-2.28, 3.95, 14.04], [-2.28, 6.58, 17.35], [-9.11, -2.63, 19.36], [-2.28, 3.95, 20.12], [-9.11, -2.64, 22.13], [-9.12, -0.01, 22.85], [-2.34, 6.55, 24.7], [-9.11, -7.89, 6.6], [-2.28, -1.32, 8.55], [-2.28, 9.21, 9.26], [-2.28, -1.32, 11.27], [-2.28, 9.21, 12.04], [-4.56, 7.89, 14.04], [-2.28, -1.32, 17.35], [-2.28, 9.21, 19.36], [-4.56, 7.89, 20.12], [-2.27, 9.22, 22.12], [-11.37, 3.95, 22.87], [-2.23, -1.36, 24.83], [-1.14, 0.97, 45.13], [-7.86, -4.85, 45.13], [-7.43, 6.05, 45.21], [-8.48, -1.95, 45.24], [-6.25, -4.52, 44.65], [-9.59, -5.27, 44.06], [-1.88, 8.85, 43.93], [-8.63, -1.77, 43.68], [-6.26, -4.51, 42.98], [-9.75, -0.49, 43.41], [-9.42, -3.3, 43.05], [-2.45, 2.74, 43.05], [-3.48, 8.44, 42.59], [-5.8, 6.43, 42.59], [-3.14, 5.7, 42.58], [-8.69, -6.31, 42.44], [-4.17, 6.88, 42.05], [-7.66, 6.3, 41.4], [-1.92, 4.29, 41.58], [-8.81, -6.18, 40.8], [-4.21, 6.93, 40.4], [-0.75, 2.94, 40.43], [-0.41, 0.19, 40.23], [-7.19, -5.69, 40.22], [-3.59, 3.98, 40.11], [-1.38, 5.9, 40.11], [-7.82, -2.7, 40.02], [-2.11, 9.09, 39.93], [-8.86, -1.5, 39.53], [-3.23, 5.8, 38.9], [-6.65, -4.07, 38.9], [-2.15, 9.15, 38.27], [-8.9, -1.46, 37.86], [-7.7, 6.42, 37.76], [-2.88, 7.61, 37.71], [-5.07, 5.68, 37.71], [-8.3, -4.38, 37.51], [-1.54, 1.5, 37.51], [-10.31, 4.7, 37.46], [-2.28, 4.68, 37.36], [-9.02, -5.92, 36.96], [-7.95, -2.57, 36.33], [-4.53, 7.3, 36.33], [-2.32, 4.73, 35.7], [-9.06, -5.87, 35.29], [-3.31, 5.95, 35.19], [-3.04, 3.19, 35.14], [-9.79, -2.68, 35.14], [-10.74, 3.04, 34.94], [-8.54, 4.97, 34.94], [-10.47, 0.28, 34.89], [-6.99, -3.68, 34.79], [-2.35, 9.39, 34.39], [-8.11, -6.99, 33.76], [-9.25, -1.07, 33.76], [-7.03, -3.63, 33.13], [-2.41, 9.46, 32.72], [-8.06, -2.43, 32.64], [-7.75, -5.17, 32.54], [-0.84, 0.8, 32.54], [-1.82, 6.52, 32.42], [-4.15, 4.51, 32.43], [-1.48, 3.77, 32.21], [-4.86, 7.67, 32.23], [-2.53, 4.99, 31.84], [-10.53, 0.42, 31.26], [-9.41, -5.49, 31.09], [-4.89, 7.72, 30.58], [-2.65, 5.13, 30.2], [-8.2, -6.88, 30.05], [-5.57, 6.16, 30.04], [-3.26, 8.18, 30.04], [-1.91, 2.1, 29.61], [-8.87, -3.94, 29.61], [-6.13, -4.66, 29.21], [-9.63, -0.63, 29.7], [-7.26, -3.37, 28.96], [-1.72, 4.06, 28.62], [-7.16, 5.75, 28.68], [-9.63, -0.62, 28.04], [-7.42, -3.2, 27.39], [-10.75, 0.62, 27.42], [-10.15, -2.18, 27.54], [-3.46, 3.66, 27.55], [-5.7, -2.97, 45.13], [-3.3, -0.91, 45.13], [-2.87, 10.0, 45.21], [-3.93, 2.0, 45.24], [-1.7, -0.57, 44.65], [-5.03, -1.32, 44.06], [-6.44, 4.9, 43.93], [-4.07, 2.17, 43.68], [-1.71, -0.56, 42.98], [-5.2, 3.46, 43.41], [-4.86, 0.64, 43.05], [-7.0, -1.21, 43.05], [-8.04, 4.49, 42.59], [-10.36, 2.48, 42.59], [-7.7, 1.76, 42.58], [-4.13, -2.37, 42.44], [-8.72, 2.94, 42.05], [-3.1, 10.25, 41.4], [-6.48, 0.34, 41.58], [-4.25, -2.23, 40.8], [-8.77, 2.99, 40.4], [-5.31, -1.01, 40.43], [-4.97, -3.76, 40.23], [-2.63, -1.74, 40.22], [-8.15, 0.04, 40.11], [-5.93, 1.95, 40.11], [-3.27, 1.25, 40.02], [-6.66, 5.15, 39.93], [-4.3, 2.44, 39.53], [-7.78, 1.85, 38.9], [-2.09, -0.12, 38.9], [-6.71, 5.21, 38.27], [-4.34, 2.49, 37.86], [-3.15, 10.37, 37.76], [-7.44, 3.66, 37.71], [-9.63, 1.74, 37.71], [-3.74, -0.43, 37.51], [-6.1, -2.45, 37.51], [-5.76, 8.64, 37.46], [-6.83, 0.73, 37.36], [-4.46, -1.98, 36.96], [-3.39, 1.38, 36.33], [-9.09, 3.35, 36.33], [-6.87, 0.79, 35.7], [-4.5, -1.93, 35.29], [-7.86, 2.0, 35.19], [-7.6, -0.76, 35.14], [-5.24, 1.26, 35.14], [-6.18, 6.99, 34.94], [-3.98, 8.92, 34.94], [-5.92, 4.22, 34.89], [-2.44, 0.26, 34.79], [-6.9, 5.45, 34.39], [-3.55, -3.04, 33.76], [-4.69, 2.88, 33.76], [-2.48, 0.32, 33.13], [-6.96, 5.51, 32.72], [-3.51, 1.52, 32.64], [-3.19, -1.23, 32.54], [-5.4, -3.14, 32.54], [-6.37, 2.58, 32.42], [-8.71, 0.56, 32.43], [-6.04, -0.18, 32.21], [-9.41, 3.73, 32.23], [-7.09, 1.05, 31.85], [-5.98, 4.36, 31.26], [-4.86, -1.54, 31.09], [-9.45, 3.78, 30.58], [-7.22, 1.19, 30.21], [-3.64, -2.94, 30.05], [-10.14, 2.22, 30.04], [-7.81, 4.23, 30.03], [-6.47, -1.85, 29.59], [-4.32, 0.02, 29.61], [-1.59, -0.71, 29.18], [-5.07, 3.32, 29.7], [-2.71, 0.59, 28.96], [-6.3, 0.12, 28.64], [-2.62, 9.69, 28.69], [-5.07, 3.31, 28.04], [-2.89, 0.8, 27.4], [-6.17, 4.55, 27.43], [-5.64, 1.77, 27.56], [-8.04, -0.26, 27.54]], "relaxed_positions_A": [[-4.56, 0.0, 6.6], [-6.84, -1.32, 8.55], [-4.56, -2.63, 9.26], [-6.84, -1.32, 11.27], [-4.56, -2.63, 12.04], [-6.84, -3.95, 14.04], [-6.84, -1.32, 17.35], [-4.56, -2.63, 19.36], [-6.84, -3.95, 20.12], [-4.54, -2.65, 22.18], [-4.56, -0.0, 22.91], [-6.78, -1.29, 24.87], [-6.84, 3.95, 6.6], [-9.11, 2.63, 8.55], [-6.83, 1.32, 9.26], [-9.11, 2.63, 11.27], [-6.84, 1.32, 12.04], [-9.11, 0.0, 14.04], [-9.11, 2.63, 17.35], [-6.84, 1.32, 19.36], [-9.11, 0.0, 20.12], [-6.86, 1.31, 22.16], [-6.85, 3.93, 22.94], [-9.09, 2.63, 24.98], [-2.28, 3.95, 6.6], [-4.56, 2.63, 8.55], [-2.28, 1.32, 9.26], [-4.56, 2.63, 11.27], [-2.28, 1.32, 12.04], [-4.56, 0.0, 14.04], [-4.56, 2.63, 17.35], [-2.28, 1.32, 19.36], [-4.56, 0.0, 20.12], [-2.25, 1.29, 22.18], [-2.3, 3.94, 22.91], [-4.55, 2.61, 24.75], [-4.56, 7.89, 6.6], [-6.84, 6.58, 8.55], [-4.56, 5.26, 9.26], [-6.84, 6.58, 11.27], [-4.56, 5.26, 12.04], [-6.84, 3.95, 14.04], [-6.84, 6.58, 17.35], [-4.56, 5.26, 19.36], [-6.84, 3.95, 20.12], [-4.6, 5.28, 22.17], [-4.53, 7.9, 22.93], [-6.9, 6.63, 25.04], [-6.84, -3.95, 6.6], [-9.11, -5.26, 8.55], [-9.11, 5.26, 9.26], [-9.11, -5.26, 11.27], [-9.11, 5.26, 12.04], [-11.39, 3.95, 14.04], [-9.11, -5.26, 17.35], [-9.11, 5.26, 19.36], [-11.39, 3.95, 20.12], [-9.11, 5.28, 22.2], [-6.84, -3.92, 22.96], [-9.16, -5.25, 25.0], [-9.11, 0.0, 6.6], [-2.28, 6.58, 8.55], [-9.11, -2.63, 9.26], [-2.28, 6.58, 11.27], [-9.11, -2.63, 12.04], [-2.28, 3.95, 14.04], [-2.28, 6.58, 17.35], [-9.11, -2.63, 19.36], [-2.28, 3.95, 20.12], [-9.11, -2.64, 22.18], [-9.12, -0.01, 22.94], [-2.35, 6.55, 24.84], [-9.11, -7.89, 6.6], [-2.28, -1.32, 8.55], [-2.28, 9.21, 9.26], [-2.28, -1.32, 11.27], [-2.28, 9.21, 12.04], [-4.56, 7.89, 14.04], [-2.28, -1.32, 17.35], [-2.28, 9.21, 19.36], [-4.56, 7.89, 20.12], [-2.27, 9.23, 22.18], [-11.37, 3.95, 22.96], [-2.22, -1.37, 25.0], [-1.14, 0.98, 45.12], [-7.86, -4.85, 45.12], [-7.43, 6.06, 45.21], [-8.49, -1.94, 45.23], [-6.26, -4.51, 44.65], [-9.59, -5.26, 44.05], [-1.89, 8.86, 43.93], [-8.63, -1.77, 43.67], [-6.27, -4.5, 42.97], [-9.76, -0.48, 43.4], [-9.42, -3.3, 43.04], [-2.45, 2.75, 43.05], [-3.49, 8.44, 42.59], [-5.81, 6.43, 42.58], [-3.14, 5.71, 42.58], [-8.69, -6.31, 42.44], [-4.17, 6.89, 42.04], [-7.66, 6.31, 41.4], [-1.92, 4.3, 41.57], [-8.81, -6.17, 40.8], [-4.21, 6.94, 40.39], [-0.75, 2.94, 40.43], [-0.42, 0.19, 40.22], [-7.19, -5.68, 40.22], [-3.59, 3.99, 40.11], [-1.38, 5.9, 40.1], [-7.83, -2.7, 40.01], [-2.11, 9.1, 39.92], [-8.86, -1.5, 39.52], [-3.23, 5.8, 38.89], [-6.65, -4.06, 38.89], [-2.16, 9.16, 38.26], [-8.9, -1.45, 37.86], [-7.71, 6.43, 37.76], [-2.88, 7.61, 37.71], [-5.08, 5.69, 37.71], [-8.3, -4.37, 37.5], [-1.55, 1.5, 37.51], [-10.32, 4.7, 37.46], [-2.28, 4.69, 37.36], [-9.02, -5.92, 36.95], [-7.95, -2.56, 36.32], [-4.53, 7.3, 36.32], [-2.32, 4.74, 35.69], [-9.06, -5.87, 35.29], [-3.31, 5.96, 35.19], [-3.04, 3.19, 35.14], [-9.8, -2.68, 35.14], [-10.74, 3.05, 34.93], [-8.54, 4.98, 34.94], [-10.48, 0.28, 34.89], [-7.0, -3.68, 34.79], [-2.35, 9.4, 34.38], [-8.11, -6.98, 33.75], [-9.25, -1.06, 33.75], [-7.04, -3.62, 33.12], [-2.41, 9.47, 32.72], [-8.07, -2.43, 32.63], [-7.74, -5.17, 32.54], [-0.85, 0.8, 32.55], [-1.83, 6.53, 32.44], [-4.16, 4.52, 32.44], [-1.48, 3.78, 32.24], [-4.86, 7.67, 32.24], [-2.54, 5.0, 31.86], [-10.54, 0.43, 31.26], [-9.42, -5.48, 31.12], [-4.9, 7.72, 30.59], [-2.64, 5.13, 30.22], [-8.2, -6.88, 30.06], [-5.57, 6.17, 30.02], [-3.27, 8.18, 30.05], [-1.91, 2.1, 29.67], [-8.86, -3.94, 29.66], [-6.12, -4.66, 29.3], [-9.61, -0.66, 29.76], [-7.25, -3.38, 29.02], [-1.7, 4.05, 28.65], [-7.17, 5.76, 28.65], [-9.62, -0.64, 28.09], [-7.4, -3.23, 27.46], [-10.75, 0.59, 27.48], [-10.11, -2.2, 27.59], [-3.44, 3.65, 27.6], [-5.7, -2.97, 45.12], [-3.31, -0.9, 45.12], [-2.87, 10.0, 45.21], [-3.93, 2.0, 45.23], [-1.7, -0.57, 44.65], [-5.04, -1.32, 44.05], [-6.44, 4.91, 43.93], [-4.08, 2.18, 43.67], [-1.71, -0.56, 42.97], [-5.2, 3.47, 43.4], [-4.87, 0.65, 43.04], [-7.01, -1.2, 43.05], [-8.04, 4.49, 42.59], [-10.36, 2.48, 42.58], [-7.7, 1.76, 42.58], [-4.13, -2.36, 42.44], [-8.73, 2.94, 42.04], [-3.1, 10.26, 41.4], [-6.48, 0.35, 41.57], [-4.25, -2.22, 40.8], [-8.77, 2.99, 40.39], [-5.31, -1.0, 40.43], [-4.97, -3.75, 40.22], [-2.64, -1.74, 40.22], [-8.15, 0.04, 40.11], [-5.94, 1.96, 40.1], [-3.27, 1.25, 40.01], [-6.67, 5.15, 39.92], [-4.31, 2.45, 39.52], [-7.79, 1.86, 38.89], [-2.09, -0.12, 38.89], [-6.71, 5.21, 38.26], [-4.34, 2.5, 37.86], [-3.15, 10.37, 37.76], [-7.44, 3.67, 37.71], [-9.63, 1.74, 37.71], [-3.74, -0.43, 37.5], [-6.1, -2.44, 37.51], [-5.76, 8.65, 37.46], [-6.84, 0.74, 37.36], [-4.47, -1.97, 36.95], [-3.39, 1.38, 36.32], [-9.09, 3.36, 36.32], [-6.88, 0.79, 35.69], [-4.51, -1.92, 35.29], [-7.87, 2.01, 35.19], [-7.6, -0.75, 35.14], [-5.24, 1.27, 35.14], [-6.18, 6.99, 34.93], [-3.99, 8.92, 34.94], [-5.92, 4.23, 34.89], [-2.44, 0.27, 34.79], [-6.91, 5.45, 34.38], [-3.55, -3.03, 33.75], [-4.69, 2.89, 33.75], [-2.48, 0.32, 33.12], [-6.97, 5.52, 32.72], [-3.51, 1.52, 32.63], [-3.19, -1.22, 32.54], [-5.4, -3.14, 32.55], [-6.39, 2.59, 32.44], [-8.72, 0.58, 32.45], [-6.05, -0.17, 32.24], [-9.41, 3.73, 32.23], [-7.1, 1.06, 31.87], [-5.98, 4.37, 31.25], [-4.86, -1.53, 31.11], [-9.45, 3.78, 30.58], [-7.23, 1.19, 30.23], [-3.65, -2.93, 30.06], [-10.14, 2.23, 30.03], [-7.82, 4.24, 30.03], [-6.47, -1.85, 29.65], [-4.32, 0.01, 29.67], [-1.59, -0.7, 29.27], [-5.04, 3.28, 29.75], [-2.71, 0.59, 29.03], [-6.29, 0.1, 28.67], [-2.64, 9.7, 28.68], [-5.04, 3.28, 28.08], [-2.88, 0.8, 27.48], [-6.15, 4.51, 27.49], [-5.61, 1.73, 27.61], [-8.03, -0.26, 27.6]], "largest_force_eV_per_A": 0.03}, "notes_on_the_results": {"warnings": ["InVO₄'s bare levels, and so the dipole, are those of its partly filled plane, and may be far from a real surface's. So may the line-up, where the crystals hardly bond."]}, "run_times": ["structure search with the learned potential PET-MAD and D3 (252 atoms): 531 s on 16 vCPUs (AMD EPYC).", "r²SCAN+rVV10 potentials and edges of a bulk crystal in our DFT code, 2 runs (6 to 12 atoms): 8 to 9 s each on 16 vCPUs (AMD EPYC).", "HSE06 band edges of a bulk crystal in our DFT code (6 atoms): 45 s on 16 vCPUs (AMD EPYC).", "HSE06 band edges of a bulk crystal in our DFT code (12 atoms): 11 s on 16 vCPUs (Intel Xeon).", "r²SCAN+rVV10 relaxation of a slab in our DFT code, 3 runs (84 to 252 atoms): 161 to 680 s each on 16 vCPUs (Intel Xeon).", "r²SCAN+rVV10 single point of a slab in our DFT code, 3 runs (84 to 252 atoms): 67 to 400 s each on 16 vCPUs (Intel Xeon)."]}